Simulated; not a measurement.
{"film": "amorphous In–Ga–Zn oxide (In:Ga:Zn = 1:3:2)", "defect": "an added H₂ molecule", "series": "H₂ molecules in amorphous In–Ga–Zn oxide (In:Ga:Zn = 1:3:2), from site to site", "method": "Plane-wave PAW DFT in our DFT code, at the one k-point (¼, ¼, ¼) and at the film's own fixed lattice. r²SCAN found the structures, with the middle of a smooth cutoff at 330 eV in the searches and then at 540 eV. HSE06, DD-PBE0 and HISS are single points at those structures, at 510 eV. DD-PBE0 has 1/ε∞ = 0.294 of exact exchange, by the film's calculated ε∞, and HISS is a double range-separated hybrid. An even number of electrons was relaxed without spin, and then tested for a lower magnetic state in r²SCAN, but in the hybrids only at saddles with a narrow gap. \"HSE06, relaxed\" is no single point, but has each structure converged again in HSE06. At each charge DFT relaxed starting structures about the site, and for a full shell that stayed there a learned potential proposed more. The lowest form at the site was taken, which needn't be the lowest in the cell. Where hops were searched, it then settled, step by step, into any lower minimum that it reaches with its electrons kept, either over less than 0.2 eV or, if that minimum is no hop away, by a way no higher than its lowest hop. Values are for the settled form unless they say otherwise. Only intact H₂ was searched, and a split pair may lie lower. Its turning is treated as a harmonic vibration, which is crude in a wide void. A hop moves an O or H by over 1.5 Å to another site, or changes what an H is bonded to. It keeps any trapped electrons at every minimum and saddle on its way, and in r²SCAN has a barrier back of at least 0.15 eV. Its barrier is r²SCAN's highest saddle over the start, with no zero-point energy or correction for images. Where it has several, those within 0.1 eV of that one were tested too, and some lower ones, as where its prefactor is large. Its rate adds the waiting time over any of them that lengthens the wait by a quarter or more in some method. An untested one may still be the slowest. A rate is along that one way, and counts no time in any minimum but the start. A hop's end may fall further. A single hop may be undone, so these aren't the activation energies of diffusion. Climbing-image nudged elastic bands (NEBs) ran towards the likeliest neighbouring minima. A saddle was sought at each hump, and any that converged was relaxed down both sides, until saddles, or NEBs with no hump, joined the two ends, or a few rounds had run. The lowest hops found are given, with each sort of end in turn. Rates are from harmonic transition-state theory with quantum modes and no thermal expansion, times Skodje and Truhlar's tunnelling factor for a parabolic barrier. A prefactor is one saddle's rate divided by exp(−barrier/kT), so it includes the zero-point energy, which the barrier leaves out. Every method's rate has r²SCAN's prefactor, in which any other mode within 15 cm⁻¹ of zero counts as 15. The modes are the whole cell's, at the lower cutoff. Structures and charges are r²SCAN's. In, Ga and Zn count as bonded to O within 2.65, 2.35 and 2.5 Å, and to H within 2.45, 2.2 and 2.25. A bond to O is broken or made if it passes that by 0.15 Å on both sides. Coordinates are in Å from the O, the vacant site, the H or the middle of two H.", "film's_making": "The film is modelled by 8 cubic, periodic and stoichiometric cells of 168 atoms, with no surface and no hydrogen of their own. A learned potential cooled each from a melt, at 10 K/ps from 1,900 to 700 K, at no pressure. r²SCAN relaxed the cells to zero pressure, though a cube keeps a shear stress of about 1 GPa, and aged them: it put a vacancy (neutral, and +2) or a proton at each O, or a hydride beside each metal atom, relaxed, undid that and relaxed again, and kept any form that was over 0.04 eV lower with no O–O or metal–metal bond. A wider search can still find lower ones. A sputtered or ALD film isn't made so, and its structure may differ.", "known_errors": "At 34 sites r²SCAN's search was repeated with twice the effort and another seed. Of their 50 lowest barriers, 37 stayed within 0.05 eV. The rest moved by a median of 24%, and three several-fold, mostly as the defect began in another form. At the full cutoff and with opposite finite differences, 12 hops' r²SCAN prefactors moved by 0.08 of a decade (root mean square; 20%), but the harmonic approximation itself wasn't tested. Converged again in cells eight times as large, in r²SCAN at the lower cutoff, 61 barriers moved by 0.10 eV (root mean square; 12% of their mean), and most where the defect rearranges the film widely. Nine more had saddles whose filled level lay over r²SCAN's conduction edge or within 0.3 eV of it, and at least four of those ionised. Even with their electrons kept at the defect, the nine fell by 25% on average (17% in HSE06 at those structures), and two by over 75%. At the same structures, 31 r²SCAN barriers differed in VASP by 0.05 eV (root mean square; 6%). Against the RPA at the same structures, 36 barriers of defects with H were on average 12% lower in r²SCAN, and 7 to 8% in HSE06 and DD-PBE0, while HISS's scattered by 12%. For 24 of bare vacancies, the root mean square difference was 5% in HSE06 and DD-PBE0, 10% in r²SCAN and 14% in HISS.", "lab_check": "We found no measured barrier or rate that is known to be this defect's, so these values are unchecked. Models of films' anneals and transistors' drift that were built on like calculations have missed their tests against measurements.", "cell": {"atoms": "In12 Ga36 Zn24 O96", "side_Å": 12.92, "film's_density_g/cm³": 5.48}, "site": "cell 4, site 124, an O that was chosen beside its cell's widest void", "charges": [{"charge": "0", "start": {"hydrogen_is": "H₂", "hydrogen": [{"nearest_O_Å": 2.575, "other_H_Å": 0.746, "Bader_charge_e": 0.0}, {"nearest_O_Å": 2.459, "other_H_Å": 0.746, "Bader_charge_e": -0.01}]}, "search": "33 relaxations at neighbouring places, 29 NEBs and 31 saddles", "ionising": "It can give electrons to the conduction band, as it becomes two hydroxyls. In r²SCAN the lowest such way found has its top 2.12 eV over the start. That is only an upper bound, and has no rate, since the band lies well over its true edge at this k-point.", "hops": [{"hop": "from H₂ to one H on metal and a hydroxyl", "saddles_on_the_way": 1, "H_moves_Å": [2.11, 2.17], "film's_change": {"furthest_move": "Zn by 0.74 Å", "move_over_0.5_Å": "1 Zn", "bonds_broken": "1 Zn–O"}, "saddle": {"its_unstable_mode_moves_most": "H", "hydrogen": [{"nearest_O_Å": 2.229, "its_metals": "Zn at 1.74 Å (3 O)", "other_H_Å": 1.004, "Bader_charge_e": -0.39}, {"nearest_O_Å": 1.239, "next_O_Å": 2.53, "between_those_O_Å": 2.91, "nearest_O's_metals": "Ga at 1.85 Å (4 O), In at 2.29 Å (6 O), In at 2.35 Å (6 O)", "other_H_Å": 1.004, "Bader_charge_e": 0.42}], "atoms_within_3.5_Å_of_the_moving_H_xyz": "H 0.00 0.00 0.00; H -0.31 -0.95 -0.08; O 0.10 1.23 0.06; Ga -1.22 1.48 1.33; Zn -1.71 -1.34 -1.06; O 1.41 -0.24 -2.09; In -0.19 1.20 -2.27; O 2.58 -0.20 1.04; O -1.66 -0.02 2.28; In 2.65 -1.27 -0.79; O -1.19 -0.56 -2.80; O -3.36 -0.68 -0.13; In 1.08 3.28 -0.24", "imaginary_wavenumber_cm⁻¹": 866}, "end": {"hydrogen_is": "one H on metal and a hydroxyl", "hydrogen": [{"nearest_O_Å": 2.359, "its_metals": "Zn at 1.68 Å (3 O), In at 2.05 Å (5 O)", "other_H_Å": 2.724, "Bader_charge_e": -0.47}, {"nearest_O_Å": 1.013, "next_O_Å": 1.58, "between_those_O_Å": 2.58, "nearest_O's_metals": "Ga at 1.85 Å (4 O), In at 2.14 Å (6 O)", "other_H_Å": 2.724, "Bader_charge_e": 0.64}]}, "end_over_the_start_eV": {"r²SCAN": 0.21, "HSE06": 0.16, "DD-PBE0": 0.16, "HISS": 0.2, "HSE06, relaxed": 0.16}, "barrier_eV": {"r²SCAN": 0.92, "HSE06": 1.0, "DD-PBE0": 1.03, "HISS": 1.13, "HSE06, relaxed": 1.0}, "barrier's_range_across_methods": {"eV": 0.21, "percent_of_their_mean": 21}, "zero-point_change_eV": -0.05, "rates": {"100 °C": {"prefactor_THz": 22.0, "log10_of_the_rate_per_second": {"r²SCAN": 0.9, "HSE06": -0.2, "DD-PBE0": -0.6, "HISS": -1.9, "HSE06, relaxed": -0.1}, "range_in_decades": 2.8, "H's_rate_over_D's": 3.0}, "250 °C": {"prefactor_THz": 9.2, "log10_of_the_rate_per_second": {"r²SCAN": 4.1, "HSE06": 3.3, "DD-PBE0": 3.0, "HISS": 2.1, "HSE06, relaxed": 3.4}, "range_in_decades": 2.0, "H's_rate_over_D's": 2.5}, "400 °C": {"prefactor_THz": 5.5, "log10_of_the_rate_per_second": {"r²SCAN": 5.9, "HSE06": 5.2, "DD-PBE0": 5.0, "HISS": 4.3, "HSE06, relaxed": 5.3}, "range_in_decades": 1.6, "H's_rate_over_D's": 2.2}}}, {"hop": "H₂ moves to another place", "saddles_on_the_way": 1, "H_moves_Å": [5.28, 5.67], "film's_change": {"furthest_move": "O by 0.16 Å"}, "saddle": {"its_unstable_mode_moves_most": "H", "hydrogen": [{"nearest_O_Å": 1.991, "its_metals": "Ga at 2.15 Å (4 O)", "other_H_Å": 0.75, "Bader_charge_e": 0.02}, {"nearest_O_Å": 2.177, "its_metals": "Ga at 2.08 Å (4 O)", "other_H_Å": 0.75, "Bader_charge_e": -0.04}], "atoms_within_3.5_Å_of_the_moving_H_xyz": "H 0.00 0.00 0.00; H -0.18 -0.68 -0.26; Ga -2.04 0.40 -0.15; O -1.24 1.28 1.25; O 1.81 -1.38 0.63; O -1.37 0.95 -1.78; Ga 0.17 1.07 2.40; O -0.35 -2.15 -1.59; Ga 2.70 0.25 0.61; Ga 1.37 -2.41 -0.93; O 1.92 1.39 1.80; In -0.35 -0.51 -2.95; O 2.77 1.02 -1.01; O -2.93 -1.22 -0.33; O 1.85 -1.17 -2.33; Ga 1.21 -1.88 2.36; O 0.24 -0.57 3.20", "imaginary_wavenumber_cm⁻¹": 290}, "end": {"hydrogen_is": "H₂", "hydrogen": [{"nearest_O_Å": 2.335, "other_H_Å": 0.743, "Bader_charge_e": -0.03}, {"nearest_O_Å": 2.219, "other_H_Å": 0.743, "Bader_charge_e": 0.01}]}, "end_over_the_start_eV": {"r²SCAN": 0.23, "HSE06": 0.24, "DD-PBE0": 0.24, "HISS": 0.23, "HSE06, relaxed": 0.24}, "barrier_eV": {"r²SCAN": 1.03, "HSE06": 0.98, "DD-PBE0": 0.94, "HISS": 0.84, "HSE06, relaxed": 0.98}, "barrier's_range_across_methods": {"eV": 0.19, "percent_of_their_mean": 19}, "zero-point_change_eV": 0.11, "rates": {"100 °C": {"prefactor_THz": 0.038, "log10_of_the_rate_per_second": {"r²SCAN": -3.3, "HSE06": -2.7, "DD-PBE0": -2.2, "HISS": -0.8, "HSE06, relaxed": -2.7}, "range_in_decades": 2.5, "H's_rate_over_D's": 1.0}, "250 °C": {"prefactor_THz": 0.066, "log10_of_the_rate_per_second": {"r²SCAN": 0.9, "HSE06": 1.4, "DD-PBE0": 1.7, "HISS": 2.7, "HSE06, relaxed": 1.4}, "range_in_decades": 1.8, "H's_rate_over_D's": 1.2}, "400 °C": {"prefactor_THz": 0.084, "log10_of_the_rate_per_second": {"r²SCAN": 3.2, "HSE06": 3.6, "DD-PBE0": 3.9, "HISS": 4.6, "HSE06, relaxed": 3.6}, "range_in_decades": 1.4, "H's_rate_over_D's": 1.3}}}, {"hop": "from H₂ to one H on metal and a hydroxyl", "saddles_on_the_way": 2, "H_moves_Å": [3.19, 2.2], "film's_change": {"furthest_move": "O by 0.79 Å", "move_over_0.5_Å": "1 O", "bonds_broken": "1 Zn–O"}, "saddle": {"its_unstable_mode_moves_most": "H", "hydrogen": [{"nearest_O_Å": 1.201, "next_O_Å": 2.51, "between_those_O_Å": 3.08, "nearest_O's_metals": "In at 2.08 Å (5 O), Zn at 2.15 Å (4 O), Zn at 2.23 Å (4 O), Zn at 2.32 Å (5 O)", "other_H_Å": 0.988, "Bader_charge_e": 0.41}, {"nearest_O_Å": 2.182, "its_metals": "Ga at 1.95 Å (4 O), In at 2.27 Å (5 O)", "other_H_Å": 0.988, "Bader_charge_e": -0.45}], "atoms_within_3.5_Å_of_the_moving_H_xyz": "H 0.00 0.00 0.00; H 0.91 0.34 -0.15; O -1.10 -0.48 0.00; Zn -0.13 -1.40 -1.69; Ga 1.25 1.57 1.32; O 0.75 0.12 2.39; In -2.05 1.00 -1.11; Zn -0.59 -1.34 2.10; O -0.01 2.72 0.46; O 1.11 -0.27 -2.72; In 2.25 1.24 -1.75; O 0.39 -2.98 -0.87; O -0.73 2.04 -2.32; O 2.80 1.66 0.34; O -1.69 -0.73 -2.81; Zn -2.85 -1.85 -0.02", "imaginary_wavenumber_cm⁻¹": 537}, "end": {"hydrogen_is": "one H on metal and a hydroxyl", "hydrogen": [{"nearest_O_Å": 0.988, "next_O_Å": 2.57, "between_those_O_Å": 3.11, "nearest_O's_metals": "Zn at 2.07 Å (4 O), In at 2.09 Å (5 O), Zn at 2.49 Å (5 O)", "other_H_Å": 1.471, "Bader_charge_e": 0.54}, {"nearest_O_Å": 2.416, "its_metals": "Zn at 1.65 Å (3 O)", "other_H_Å": 1.471, "Bader_charge_e": -0.48}]}, "end_over_the_start_eV": {"r²SCAN": 0.88, "HSE06": 0.84, "DD-PBE0": 0.85, "HISS": 0.93, "HSE06, relaxed": 0.84}, "barrier_eV": {"r²SCAN": 1.12, "HSE06": 1.13, "DD-PBE0": 1.15, "HISS": 1.25, "HSE06, relaxed": 1.13}, "barrier's_range_across_methods": {"eV": 0.13, "percent_of_their_mean": 11}, "zero-point_change_eV": -0.03, "other_saddles_that_slow_it": [{"over_r²SCAN's_highest_eV": {"r²SCAN": -0.05, "HSE06": -0.1, "DD-PBE0": -0.11, "HISS": -0.11}, "imaginary_wavenumber_cm⁻¹": 99, "zero-point_change_eV": 0.03, "prefactor_THz": {"100 °C": 1.6, "250 °C": 1.6, "400 °C": 1.5}}], "rates": {"100 °C": {"prefactor_THz": 9.6, "log10_of_the_rate_per_second": {"r²SCAN": -2.5, "HSE06": -2.4, "DD-PBE0": -2.6, "HISS": -4.0, "HSE06, relaxed": -2.4}, "range_in_decades": 1.6, "H's_rate_over_D's": 1.4}, "250 °C": {"prefactor_THz": 5.3, "log10_of_the_rate_per_second": {"r²SCAN": 1.6, "HSE06": 1.7, "DD-PBE0": 1.5, "HISS": 0.5, "HSE06, relaxed": 1.7}, "range_in_decades": 1.2, "H's_rate_over_D's": 1.5}, "400 °C": {"prefactor_THz": 3.6, "log10_of_the_rate_per_second": {"r²SCAN": 3.9, "HSE06": 3.9, "DD-PBE0": 3.8, "HISS": 3.0, "HSE06, relaxed": 3.9}, "range_in_decades": 0.9, "H's_rate_over_D's": 1.5}}, "notes": ["Its rates, and H's over D's (in r²SCAN), count the other saddle given too, while the barrier and the prefactor beside them are those of r²SCAN's highest alone. A height over it is from single points at both saddles, as the search left them, with spin tested only at a narrow gap. Relaxed HSE06 takes HSE06's."]}]}], "note_on_the_runs": "A run of rough relaxations has up to four, with the time of all and the steps of the longest.", "run_times": ["rough r²SCAN relaxations of a search, in our DFT code, 9 runs (170 atoms): 147 to 622 s each on 8 vCPUs (AMD EPYC).", "rough r²SCAN bands, with their saddles and descents, in our DFT code, 29 runs (170 atoms): 155 to 2,668 s each on 8 vCPUs (AMD EPYC).", "r²SCAN saddle search and single point, in our DFT code, 4 runs (170 atoms): 237 to 538 s each on 8 vCPUs (AMD EPYC).", "single points in HSE06, DD-PBE0, HISS, with the search for lower states, in our DFT code, 6 runs (170 atoms): 37 to 60 s each on one H200.", "HSE06 saddle search and single point, in our DFT code (170 atoms): 34 s on one H100.", "r²SCAN relaxation and single point, in our DFT code, 3 runs (170 atoms): 167 to 214 s each on 8 vCPUs (AMD EPYC).", "HSE06 relaxation and single point, in our DFT code, 3 runs (170 atoms): 22 to 27 s each on one H200.", "the whole cell's rough r²SCAN force constants, by finite differences, in our DFT code, 4 runs (170 atoms): 171 to 186 s each on one H200.", "HSE06 saddle search and single point, in our DFT code, 2 runs (170 atoms): 26 to 31 s each on one H200.", "the whole cell's rough r²SCAN force constants, by finite differences, in our DFT code (170 atoms): 208 s on one H100.", "single points in r²SCAN, HSE06, DD-PBE0, HISS, with the search for lower states, in our DFT code, 2 runs (170 atoms): 41 to 47 s each on one H100."]}